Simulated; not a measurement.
{"formula": "InTi5Te8", "space_group": "C2/m", "property": "band gap", "method": {"name": "HSE06, without phonons or spin–orbit coupling", "program": "dft", "known_error": "In our tests on 44 magnetic insulators of 3d metals, HSE06 missed the measured gap, mostly an edge of absorption, by 0.7 eV on average, and was usually too wide."}, "notes": ["The least direct gap is taken within one spin.", "Spin–orbit coupling, which is left out, may narrow or close this gap.", "In our tests on 257 tellurides, it took 0.2 eV off the gap in the median, and up to 0.6.", "HSE06 can hold up moments and open a false gap in a compound that is really a metal, as many with one d electron or a mixed valence are.", "HSE06 with spin–orbit coupling isn't set up here for magnets.", "Coordinates of k are in the reciprocal axes of the conventional cell.", "The remaining notes are on the crystal's structure and ground state.", "r²SCAN+rVV10 can give a metal moments that are too large, or that the real one lacks, and can choose the wrong order."], "caution": "Some of these results are doubtful; see the notes after them.", "structure": {"cell": {"a": 20.233, "b": 3.852, "c": 9.696, "beta": 104.26}, "sites": [["In", "2a", 0, 0, 0], ["Ti", "2d", 0, 0.5, 0.5], ["Ti", "4i", 0.1481, 0, 0.4945], ["Ti", "4i", 0.2102, 0, 0.8517], ["Te", "4i", 0.0716, 0, 0.6854], ["Te", "4i", 0.2588, 0, 0.3431], ["Te", "4i", 0.3425, 0, 0.9994], ["Te", "4i", 0.4161, 0, 0.6904]], "relaxed_in": "r²SCAN+rVV10", "starting_structure": "a guess, made by putting other elements into another crystal's structure, and relaxing or resizing it with learned potentials"}, "values": {"band_gap_eV": 0.17, "gap_type": "indirect, but nearly direct", "valence_top_at": "zone-boundary point k = (0, 0, 0.5)", "conduction_bottom_at": "Γ", "least_direct_gap_eV": 0.19, "least_direct_gap_at": "Γ", "band_gap_with_spin_orbit_eV": null}, "ground_state": {"method": "r²SCAN+rVV10", "program": "dft", "energy_above_hull_meV_per_atom": 23, "band_gap_eV": 0.0, "band_gap_with_spin_orbit_eV": 0.0, "magnetic_order": "ferromagnetic"}, "notes_on_the_results": {"notes": ["Both edges belong to the majority spin.", "HSE06's state is the lower of two that were found with the d or f orbitals filled differently, by 12 meV per atom."]}, "run_times": {"this_property": ["HSE06 single point with band energies, 4 runs (14 atoms, 60 k-points, spin-polarised): from 2.2 min to 3.2 min (both of those: bands at 9 k-points) on 32 vCPUs (AMD EPYC), summing to 11 min.", "PBEsol+U single point, 6 runs (14 atoms, 10 k-points, spin-polarised): 16 to 25 s each on 4 vCPUs (AMD EPYC), summing to 1.9 min.", "PBEsol+U search for the lowest filling of the orbitals (14 atoms, 10 k-points, spin-polarised, light settings): 5.2 min on 4 vCPUs (AMD EPYC).", "Together these used 6.3 vCPU-hours."]}}